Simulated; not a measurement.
{"subject": "a clean grain boundary", "material": "WSi2 (C11b)", "boundary": "(413) twin boundary", "method": "Plane-wave PAW DFT in our DFT code, at 0 K, without vibrations or spin–orbit coupling. The cell is a periodic bicrystal of 96 atoms, with two equivalent boundaries about 12 Å apart. r²SCAN relaxed its atoms (to 0.01 eV/Å, from a shaken start in place of the program's test for saddles) and its third vector, with the other two held at r²SCAN's bulk lattice. The boundary's energy is the bicrystal's excess over the perfect crystal, on the same k-points in the plane. The work of separation is the energy to part one boundary into two faces in the same repeat, so it has no plastic work and no larger reconstruction. The faces are as the cut leaves them, and may keep part of the boundary. They may also be rough, or rebuild within that repeat as they relax. r²SCAN relaxed the faces on a coarser mesh, and their energy is on the bicrystal's. The values in PBEsol and RPBE are single points on r²SCAN's structures, scaled evenly to each method's own bulk volume. The bicrystal's mesh has 66 k-points, a Gaussian smearing of 0.15 eV is extrapolated to none, and the smooth cutoff's middle is 450 eV in r²SCAN, 450 eV in PBEsol and 450 eV in RPBE. The search for lower electronic states was on for these energies.", "search": "Potentials only proposed the structures. 3,736 trials, many with annealing, varied the grains' slide and the boundary's number of atoms, in repeats of up to 2 coincidence cells, at the crystal's own composition. Most ran on the learned potential NEP89, and the learned potential PET-MAD ranked the best. The first two searches, which were independent, ended on the same energy. r²SCAN relaxed 6 candidates, and this is the lowest that ended soundly, or the simplest within 0.003 J/m² plus 0.7% of it. The cut is the weakest that the potential found in 733 trials, in the boundary's own repeat and a larger one. It tried flat and wavy cuts, and others from annealing which side each atom goes to, on a fitted count of broken bonds.", "lab_check": "Our energies of conducting compounds' boundaries have no lab check, as we found no usable measurement.", "our_tests": "These are of samples from all our crystals. Of 62 boundaries searched again, about three times as long and from other seeds, 4 fell by 3 to 5% in energy and no other by over 1%. In 30, grains 1.7 times as thick changed the energy by 1.3% on average (at most 6.5%), and the excess volume by 0.03 Å (10% of its mean). Relaxing 13 again, with no symmetry and the program's own tolerances and test for saddles, left 12 within 0.5%, while one grain of the other transformed. On six, VASP's r²SCAN was within 3% of our DFT code's in the work of separation, and in the energy within 4%, or 0.003 J/m² for a twin of 0.02.", "doubts": ["Its work of separation is an upper bound, as a larger repeat or a further search may find a weaker cut."], "geometry": {"relation": "The upper grain is the lower one turned by 180° about the boundary's normal.", "disorientation_deg": 43, "lower_grain's_directions": {"x": "[1-1-1]"}, "r²SCAN_lattice_constants_A": [3.212, 3.212, 7.804], "in_series": ["twins by 180° about the boundary's normal"]}, "boundary_energy_J_m2": {"r²SCAN": 2.261, "PBEsol": 2.23, "RPBE": 2.024}, "work_of_separation_J_m2": {"r²SCAN": 3.07, "PBEsol": 3.43, "RPBE": 2.57}, "agreement": "The methods agree on the sign of the boundary's energy, and span 10% of r²SCAN's value. The methods agree on the sign of the work of separation, and span 28% of r²SCAN's value.", "r²SCAN_plain_faces": {"about": "r²SCAN relaxed the perfect crystal's slab, 14 Å thick or more and in its smallest repeat, at the flat cut on this plane that the potential found weakest. Where the grains' planes differ, it's the mean of their two slabs. They weren't rebuilt, and here lie well above the faces that the boundary's own cut leaves. The work to those faces is the work of that cleaving less the boundary's energy.", "work_of_cleaving_the_perfect_crystal_J_m2": 5.98, "work_of_separation_to_those_faces_J_m2": 3.72}, "r²SCAN_form": {"about": "A bond joins unlike atoms within 3.27 Å, so any between like atoms go uncounted. An atom is disturbed if its nearest shells, of twelve or more atoms, lie, as a root mean square, over a tenth of the shortest bond from their places in either grain. A hole's radius is the distance from its middle to the nearest nucleus. Counts are for one boundary.", "excess_volume_A3_per_A2": 0.2, "repeat_in_coincidence_cells": 1, "repeat's_area_A2": 53.9, "the_boundary's_plane_is": "no mirror or glide plane", "disturbed_atoms_per_nm2": 42.6, "net_bonds_missing_per_nm2": 13.0, "bonds_cut_in_separation_per_nm2": 22.2, "shortest_distances_A": {"bicrystal": {"Si–Si": 2.32, "Si–W": 2.47, "W–W": 3.0}, "bulk": {"Si–Si": 2.58, "Si–W": 2.61, "W–W": 3.21}}, "roomiest_hole's_radius_A": {"bicrystal": 2.11, "bulk": 1.74}}, "r²SCAN_sites": {"about": "The 12 most disturbed of the boundary's unlike sites, and then the bulk's.", "columns": ["element", "height_over_the_boundary_A", "in_each_repeat", "bonds", "shortest_bond_A", "mean_bond_A", "voronoi_volume_A3", "bader_charge_e"], "rows": [["Si", -0.26, 1, 4, 2.52, 2.74, 14.1, -0.21], ["Si", -0.09, 1, 5, 2.48, 2.54, 12.5, -0.23], ["Si", -0.06, 1, 3, 2.61, 2.65, 15.9, 0.06], ["Si", 0.1, 1, 5, 2.5, 2.75, 13.4, -0.17], ["Si", 1.23, 1, 4, 2.5, 2.6, 14.6, -0.12], ["W", 0.47, 1, 9, 2.52, 2.71, 15.5, 0.31], ["Si", -1.39, 1, 4, 2.49, 2.59, 13.1, -0.05], ["W", -1.32, 1, 8, 2.47, 2.54, 13.8, 0.01], ["Si", 1.22, 1, 5, 2.55, 2.6, 13.3, -0.08], ["W", -0.49, 1, 9, 2.57, 2.69, 15.8, 0.32], ["Si", 1.99, 1, 4, 2.54, 2.59, 13.4, -0.09], ["Si", -1.35, 1, 4, 2.57, 2.58, 13.2, -0.1], ["W", "bulk", null, 10, 2.61, 2.61, 13.4, 0.1], ["Si", "bulk", null, 5, 2.61, 2.61, 13.4, -0.05]]}, "r²SCAN_other_forms": [{"repeat_in_coincidence_cells": 2, "boundary_energy_J_m2": 2.408, "excess_volume_A3_per_A2": 0.41}, {"repeat_in_coincidence_cells": 1, "boundary_energy_J_m2": 2.428, "excess_volume_A3_per_A2": 0.57}], "r²SCAN_structure": {"about": "The relaxed bicrystal, in Cartesian Å. One boundary lies at z = 12.14, and the other at about 0.", "cell": [[4.515, 0.0, 0.0], [-1.197, 11.947, 0.0], [0.0, 0.0, 24.286]], "atoms": ["Si 1.07 1.19 0.10", "W 0.07 4.14 0.47", "Si 2.40 3.02 1.22", "Si 0.22 10.88 1.23", "W 3.47 7.01 1.25", "Si 1.18 5.94 1.94", "W 2.42 9.95 1.97", "Si 0.01 2.02 1.99", "W 2.34 0.90 2.63", "Si 0.13 8.83 2.64", "Si 3.46 4.87 2.67", "Si -1.10 11.77 3.33", "Si 2.33 7.80 3.36", "W 1.20 3.78 3.42", "Si 1.19 10.67 4.14", "W 0.08 6.69 4.17", "Si 3.46 2.72 4.19", "Si 1.23 1.63 4.88", "W 3.45 9.61 4.89", "Si 2.32 5.64 4.92", "W 3.49 0.56 5.62", "Si 0.09 4.56 5.65", "Si 1.18 8.53 5.65", "Si 0.03 11.42 6.38", "W 2.35 3.47 6.38", "Si 3.46 7.47 6.39", "W 1.19 6.39 7.13", "Si 2.32 10.36 7.14", "Si 0.10 2.39 7.15", "Si 2.38 1.30 7.82", "Si 3.46 5.30 7.85", "W 0.05 9.30 7.86", "W 0.13 0.24 8.63", "Si 1.24 4.23 8.64", "Si 2.30 8.24 8.65", "W 3.54 3.11 9.32", "Si 1.16 11.12 9.39", "Si -0.03 7.20 9.43", "W 2.25 6.05 10.03", "Si 1.33 2.05 10.04", "Si 3.47 9.95 10.25", "Si -0.10 5.06 10.75", "Si 3.49 0.99 10.79", "W 1.16 9.01 10.82", "W 1.26 0.05 11.66", "Si 0.15 2.89 11.89", "Si 1.02 6.79 12.05", "Si 2.17 4.42 12.08", "Si 2.25 10.76 12.24", "W 3.25 7.81 12.61", "Si 0.92 8.92 13.36", "Si 3.10 1.06 13.37", "W -0.15 4.94 13.40", "Si 2.14 6.01 14.09", "W 0.90 1.99 14.12", "Si 3.31 9.92 14.13", "W 0.98 11.05 14.78", "Si 3.19 3.12 14.78", "Si -0.15 7.08 14.82", "Si 4.42 0.18 15.48", "Si 0.99 4.15 15.51", "W 2.11 8.17 15.56", "Si 2.13 1.27 16.29", "W 3.24 5.26 16.31", "Si -0.14 9.22 16.33", "Si 2.09 10.32 17.02", "W -0.13 2.34 17.03", "Si 1.00 6.30 17.06", "W -0.17 11.39 17.76", "Si 3.22 7.39 17.79", "Si 2.13 3.42 17.79", "Si 3.29 0.53 18.52", "W 0.97 8.48 18.52", "Si -0.14 4.47 18.54", "W 2.13 5.56 19.27", "Si 1.00 1.59 19.28", "Si 3.21 9.56 19.29", "Si 0.94 10.65 19.97", "Si -0.14 6.65 20.00", "W 3.27 2.65 20.01", "W 3.19 11.70 20.77", "Si 2.08 7.72 20.78", "Si 1.02 3.71 20.80", "W -0.22 8.83 21.46", "Si 2.16 0.83 21.53", "Si 3.34 4.74 21.58", "W 1.07 5.90 22.17", "Si 1.98 9.90 22.18", "Si -0.15 2.00 22.39", "Si 3.42 6.89 22.90", "Si -0.17 10.96 22.94", "W 2.15 2.93 22.96", "W 2.06 11.90 23.80", "Si 3.17 9.06 24.03", "Si 2.30 5.16 24.19", "Si 1.14 7.53 24.23"]}, "run_times": ["search for the boundary's low forms, on the learned potential NEP89 (in LAMMPS) and the learned potential PET-MAD, 4 runs: 1,034 to 1,406 s each on 16 vCPUs (AMD EPYC, Intel Xeon).", "r²SCAN relaxation of the bulk, in our DFT code (3 atoms): 136 s on 16 vCPUs (AMD EPYC).", "r²SCAN relaxation of one form of the boundary, with single points of it and of the perfect crystal, in our DFT code, 4 runs (96 to 108 atoms): 248 to 403 s each on 16 vCPUs (AMD EPYC).", "r²SCAN relaxation of one form of the boundary, with single points of it and of the perfect crystal, in our DFT code, 2 runs (192 to 198 atoms): 302 to 425 s each on 32 vCPUs (AMD EPYC).", "r²SCAN single points of the bicrystal and the perfect crystal, in our DFT code, 2 runs (96 atoms): 712 to 1,535 s each on 16 vCPUs (AMD EPYC, Intel Xeon).", "search for the weakest cut, on the learned potential PET-MAD, 2 runs (96 to 192 atoms): 91 to 177 s each on 16 vCPUs (Intel Xeon).", "r²SCAN relaxation and single point of the cleaved cell, in our DFT code (96 atoms): 910 s on 32 vCPUs (AMD EPYC).", "search for the weakest cut, by annealing on broken bonds and then on the learned potential PET-MAD, 2 runs (96 to 192 atoms): 155 to 293 s each on 16 vCPUs (Intel Xeon).", "r²SCAN relaxation and single point of the cleaved cell, in our DFT code, 2 runs (57 to 96 atoms): 34 to 39 s each on one H100.", "PBEsol relaxation of the bulk, in our DFT code (3 atoms): 106 s on 16 vCPUs (AMD EPYC).", "PBEsol single points of the bicrystal and the perfect crystal, in our DFT code (96 atoms): 418 s on 16 vCPUs (AMD EPYC).", "PBEsol single point of the cleaved cell, in our DFT code (96 atoms): 23 s on one H100.", "RPBE relaxation of the bulk, in our DFT code (3 atoms): 105 s on 16 vCPUs (AMD EPYC).", "RPBE single points of the bicrystal and the perfect crystal, in our DFT code (96 atoms): 321 s on 16 vCPUs (AMD EPYC).", "RPBE single point of the cleaved cell, in our DFT code (96 atoms): 31 s on one H100.", "r²SCAN single points of the bicrystal and the perfect crystal, in our DFT code (198 atoms): 915 s on 32 vCPUs (AMD EPYC).", "search for the perfect crystal's weakest flat cut, on the learned potential PET-MAD (57 atoms): 31 s on 8 vCPUs (AMD EPYC)."]}